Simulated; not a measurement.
{"formula": "Rb3B6O10Br", "space_group": "R3m", "property": "effective masses", "method": {"name": "r²SCAN without spin–orbit coupling or phonons, as the bare bands' conductivity masses, averaged over each edge's carriers at 300 K", "program": "The DFT code and BoltzTraP2 26.3.1", "known_error": "We have no test on bands as narrow as its holes', whose masses depend strongly on the functional, and whose real carriers often hop as small polarons, while in our tests the electrons' masses of 12 semiconductors were 8% off HSE06's."}, "notes": ["A carrier's mass is the harmonic mean over directions.", "The distance to the next band is the least at one k-point, among the states within 0.1 eV of the edge.", "Coordinates of k are in the reciprocal axes of the conventional cell.", "The remaining notes are on the crystal's structure and ground state.", "The gap in r²SCAN is typically 20 to 30% too narrow, by our tests."], "values": {"electron_mass_mₑ": 0.48, "electron_masses_by_direction_mₑ": {"in the ab plane": 0.49, "along c": 0.46}, "electron_density_of_states_mass_mₑ": 0.47, "effective_density_of_conduction_states_at_300_K_per_cm3": 8.1e+18, "conduction_bottom_at": "Γ", "distance_to_the_next_conduction_band_eV": 1.11, "hole_mass_mₑ": 6.7, "hole_masses_by_direction_mₑ": {"in the ab plane": 5.1, "along c": 18}, "hole_density_of_states_mass_mₑ": 20, "effective_density_of_valence_states_at_300_K_per_cm3": 2.2e+21, "valence_top_at": "near k = (0.17, 0.15, 0.01)", "distance_to_the_next_valence_band_eV": 0.0}, "structure": {"cell": {"a": 10.294, "c": 9.058}, "sites": [["Rb", "9b", 0.1522, 0.8478, 0], ["B", "9b", 0.1468, 0.8532, 0.5546], ["B", "9b", 0.2461, 0.7539, 0.3405], ["O", "3a", 0, 0, 0.6777], ["O", "9b", 0.217, 0.783, 0.4909], ["O", "18c", 0.105, 0.438, 0.2606], ["Br", "3a", 0, 0, 0.2284]], "relaxed_in": "r²SCAN", "starting_structure": "a guess, made by putting other elements into another crystal's structure, and relaxing or resizing it with learned potentials"}, "ground_state": {"method": "r²SCAN", "program": "dft", "energy_above_hull_meV_per_atom": 4, "magnetic_order": "none"}, "run_times": {"this_property": ["r²SCAN single point with band energies, 2 runs (20 atoms, 54 k-points): 15 s (bands at 1 k-point) and 36 s (bands at 29 k-points) on 4 vCPUs (Intel Xeon).", "r²SCAN single point with band energies, 5 runs (20 atoms, 54 k-points): from 12 s (bands at 70 k-points) to 25 s (bands at 320 k-points) on 16 vCPUs, summing to 97 s.", "BoltzTraP2, band interpolation and Boltzmann transport (20 atoms, 5 bands, 494 irreducible k-points): 10 s on 4 vCPUs (Intel Xeon).", "Together these used 30 vCPU-minutes."]}}